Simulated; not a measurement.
{"reaction": "MoHCp(CO)3 + N2H4 → MoH(NH2NH)(CO)3 + CpH", "what": "Protolysis in the gas: the NH2NH of N2H4 takes the place of Cp on Mo, and that leaves with its H.", "abbreviations": {"CpH": "cyclopentadiene, C5H6", "Cp": "cyclopentadienyl, C5H5"}, "about": "One reaction of two uncharged molecules in the gas. The first is a precursor for atomic layer or chemical vapour deposition, a fragment of one or the product of its earlier exchanges, and the other a co-reactant, etchant, by-product or radical that it may meet. Such reactions run where doses overlap, and are only analogues of those on a surface. The reaction was listed by rule, so the same pair may react faster in another way, and its molecules may never have been made. Each is taken as a monomer, though some, such as BH3 and many of Al's, dimerise. Formulas show which atoms are joined, and no multiple bonds.", "method": {"program": "PySCF 2.15.1, in Gaussian basis sets with density fitting. Elements beyond Kr have scalar-relativistic core potentials, and lighter ones no relativity.", "search": "The learned potential OrbMol-v2 searched each molecule's shapes, conformers and spins. It sought the path from random guesses with the bonds half made, and by drawing the free molecules together, and followed each saddle down on both sides. Isomers of one complex are taken to interconvert freely.", "structures": "The lowest few forms of each molecule and the lowest path's saddles were relaxed in ωB97X-D3(BJ), in def2-TZVP with def2-SVP on C and H. So were that path's intermediates, and the reactants' complex and the deepest one where the potential binds them by over 34 kJ/mol, in one whole spin. That functional also gave the harmonic vibrations (by finite differences), the dipoles, the Mayer bond orders and the Hirshfeld charges, whose free atoms are spherical, spin-restricted Hartree–Fock ones.", "energies": "Single points on those structures in def2-TZVPD, with no counterpoise correction. ωB97M-V is the main method, and each molecule has the spin that is lowest in it. Open shells are unrestricted, and so is a singlet saddle, pair's complex or molecule with a partly filled d shell, where ωB97X-D3(BJ) finds that lower. Those states were tested for stability only in that functional, from which the others start. The d⁰ molecules of Cr, Ru and Os were tested too, unless a doubt says otherwise, but are taken as open shells only where all four functionals prefer that by 8 kJ/mol or more, since exact exchange favours it. Other singlet molecules are restricted and untested. r²SCAN has no exact exchange, and usually puts barriers too low. Spin–orbit coupling is left out, but for the levels of free O, OH and halogen atoms, which are from separate first-order PBE0 runs in our DFT code.", "thermal_terms": "Ideal gases at 1 bar, of rigid rotors with unscaled harmonic vibrations, each in one conformer. The entropy of modes under about 100 cm⁻¹ is damped by Grimme's formula. All the methods share these terms.", "rates": "Transition-state theory from the free reactants over each saddle, with Eckart's tunnelling. That is in series with their meeting, as hard spheres 5 Å across, and with the products' parting, by detailed balance with such a meeting (or for a single product, with its falling apart at kT/h). They're forward rates, in the limit of high pressure, with any complex in a steady state. An error of 10 kJ/mol changes one eightfold at 300 °C. The shared entropies' error can be tenfold too, and isn't in the spread."}, "known_errors": ["Against measurements on small molecules, ωB97M-V missed three of our five marks. Its reaction enthalpies are off by 7 kJ/mol on average (8%) in 27 cases with no transition metal, which passed, and by 20 (24%) in 14 with one, which missed. Its 16 rates of abstraction are off threefold on average, which passed. Its 12 other rates are off twentyfold, and their changes between like cases by 106%, which missed. The worst are its only two of transition metals: Ti(NMe2)4 with NH3 is ten million times too slow, for no known reason, and Fe(CO)4 with H2, which changes spin, 20,000 times too fast. Its 20 activation energies are off by 7 kJ/mol (42%), which missed. In that order CCSD(T), which lacks that Ti case, is off by 6%, 16%, elevenfold, eightfold and 21%. Four more cases have no calculated rate. Nearly all the rates are of silanes and germanes, and none is of Mo, W, Ru, Rh or Ir, nor of an exchange between centres, a silylation, an addition to an oxo or a transfer of O.", "In 47 random cases with a rate, most of them small, a separate search from other random starts gave one over ten times higher in 1 (2%), by 300,000 times, and over ten times lower in 2.", "DFT refines only the potential's lowest saddle for a stage, unless that fails. "], "molecules": {"MoHCp(CO)3": {"spin": "singlet", "reacting_bonds": ["Mo–C 2.31 Å, order 0.43; summed over that group's 5 donor atoms, 1.96"], "charges_e": ["Mo +0.30"], "dipole_D": 3.69, "symmetry_number": 1}, "N2H4": {"spin": "singlet", "reacting_bonds": ["H–N 1.02 Å, order 0.99"], "dipole_D": 2.04, "symmetry_number": 2}, "MoH(NH2NH)(CO)3": {"spin": "singlet", "reacting_bonds": ["Mo–N 1.97 Å, order 0.68; summed over that group's 2 donor atoms, 1.06"], "charges_e": ["Mo +0.37"], "dipole_D": 5.94, "symmetry_number": 1}, "CpH": {"spin": "singlet", "reacting_bonds": ["H–C 1.11 Å, order 0.92"], "dipole_D": 0.49, "symmetry_number": 2}}, "reaction_enthalpy_at_298_K_kJ_mol": {"ωB97M-V": 159.3, "PW6B95-D3(BJ)": 154.8, "PBE0-D3(BJ)": 147.1, "r²SCAN-D4": 132.9, "range": "26.4 kJ/mol, 18% of their mean size", "signs": "agree"}, "of_which_zero_point_kJ_mol": -5.7, "reaction_entropy_at_298_K_J_mol_K": 18.2, "ωB97M-V_reaction_free_energy_at_1_bar_kJ_mol": {"100 °C": 152.5, "200 °C": 150.5, "300 °C": 148.5, "400 °C": 146.5}, "paths": [{"whole_spin": "singlet", "tries": 240, "path": "The lowest found. A lower one may exist.", "stages": [{"saddle_between": "the reactants' complex and the products' complex, by descents on the potential, whose saddle is like this one", "imaginary_mode_cm-1": "1310i", "enthalpy_over_the_free_reactants_at_298_K_kJ_mol": {"ωB97M-V": 142.1, "PW6B95-D3(BJ)": 134.8, "PBE0-D3(BJ)": 113.4, "r²SCAN-D4": 92.7, "range": "49.4 kJ/mol, 41% of their mean size", "signs": "agree"}, "of_which_zero_point_kJ_mol": -9.4, "entropy_at_298_K_J_mol_K": -176.5, "parting": ["Mo–C 2.66 Å, order 0.30; summed over that group's 5 donor atoms, 0.63", "H–N 1.38 Å, order 0.31"], "forming": ["Mo–N 2.14 Å, order 0.53; summed over that group's 2 donor atoms, 0.95", "H–C 1.34 Å, order 0.56"], "charge_on_the_first_reactants_atoms_e": -0.15, "structure_Å": "Mo 0.00 0.00 0.00; C -0.96 -2.61 2.06; H -1.75 -3.36 2.16; C -0.05 -2.60 0.93; H -0.24 -3.06 -0.05; C 1.14 -2.00 1.33; H 2.06 -1.96 0.74; C 1.06 -1.73 2.75; H 1.85 -1.28 3.35; C -0.18 -2.13 3.20; H -0.54 -2.07 4.22; C -0.51 1.72 -0.76; O -0.80 2.73 -1.23; C -0.61 -0.68 -1.74; O -0.99 -1.05 -2.76; C 1.85 0.74 -0.18; O 2.90 1.18 -0.30; H 1.07 -0.72 -1.13; N -1.76 -0.23 1.19; H -1.62 -1.49 1.71; H -2.64 0.26 1.07; N -0.84 0.56 1.95; H -1.16 1.49 2.17; H -0.54 0.04 2.78"}], "lowest_complexes_found": [{"what": "the products' complex", "enthalpy_over_the_free_reactants_at_298_K_kJ_mol": {"ωB97M-V": 109.6, "PW6B95-D3(BJ)": 106.8, "PBE0-D3(BJ)": 99.6, "r²SCAN-D4": 80.6, "range": "29.0 kJ/mol, 29% of their mean size", "signs": "agree"}, "entropy_at_298_K_J_mol_K": -161.3, "parting": ["Mo–C 2.67 Å, order 0.26; summed over that group's 5 donor atoms, 0.55", "H–N 2.50 Å, order 0.00"], "forming": ["Mo–N 2.12 Å, order 0.73; summed over that group's 2 donor atoms, 1.19", "H–C 1.10 Å, order 0.90"], "charge_on_the_first_reactants_atoms_e": 0.01}]}], "rates": {"°C": [100, 200, 300, 400], "log10_rate_constant_cm3_per_molecule_and_s": {"ωB97M-V": [-35.6, -31.2, -28.3, -26.3], "PW6B95-D3(BJ)": [-34.5, -30.4, -27.7, -25.7], "PBE0-D3(BJ)": [-31.5, -28.0, -25.7, -24.0], "r²SCAN-D4": [-28.7, -25.7, -23.8, -22.4], "range": [6.9, 5.5, 4.5, 3.9]}, "ωB97M-V_log10_chance_per_collision": [-26.2, -21.9, -19.0, -17.0], "ωB97M-V_limited_at_300_°C_by": "a saddle", "ωB97M-V_tunnelling_factor_at_the_highest_saddle": [1.0, 1.0, 1.0, 1.0]}, "run_times": ["search over shapes, conformers and spins, with the learned potential OrbMol-v2, 4 runs (6 to 18 atoms): 16 to 160 s each on 4 vCPUs (AMD EPYC).", "ωB97X-D3(BJ) relaxations and vibrations, and single points in four functionals, in PySCF (18 atoms): 3,299 s on 8 vCPUs (AMD EPYC).", "ωB97X-D3(BJ) relaxations and vibrations, and single points in four functionals, in PySCF, 2 runs (6 to 11 atoms): 35 to 154 s each on 4 vCPUs (AMD EPYC).", "ωB97X-D3(BJ) relaxations and vibrations, and single points in four functionals, in PySCF (13 atoms): 1,926 s on 16 vCPUs (AMD EPYC).", "search for a reaction's path, with the learned potential OrbMol-v2, 3 runs (24 atoms): 835 to 1,082 s each on 16 vCPUs (AMD EPYC, Intel Xeon).", "ωB97X-D3(BJ) saddle search and vibrations, and single points in four functionals, in PySCF (24 atoms): 2,755 s on 16 vCPUs (Intel Xeon).", "ωB97X-D3(BJ) relaxation of a complex, its vibrations, and single points in four functionals, in PySCF (24 atoms): 5,802 s on 16 vCPUs (AMD EPYC)."]}